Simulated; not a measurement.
{"film": "amorphous In–Zn oxide (In:Zn = 5:1)", "defect": "an added O₂ molecule", "method": "Plane-wave PAW DFT in our DFT code, at the one k-point (¼, ¼, ¼) and at the film's own fixed lattice. r²SCAN found the structures, with the middle of a smooth cutoff at 330 eV in the searches and then at 540 eV. HSE06, DD-PBE0 and HISS are single points at those structures, at 510 eV. DD-PBE0 has 1/ε∞ = 0.244 of exact exchange, by the film's calculated ε∞, and HISS is a double range-separated hybrid. An even number of electrons was relaxed without spin, and then tested for a lower magnetic state in r²SCAN, but not in the hybrids. \"HSE06, relaxed\" is no single point, but has each structure converged again in HSE06. At each charge DFT relaxed starting structures about the site. Where a first round of those gave a form of the wanted sort, with an even number of electrons, a learned potential proposed more. The lowest form of that sort was taken, which needn't be the lowest in the cell. Where hops were searched, it then settled, step by step, into any lower minimum that it reaches with its charge kept, either over less than 0.2 eV or, if that minimum is no hop away, by a way no higher than its lowest hop. The film wasn't annealed about it. The two added O stay bonded: as a molecule at 0, a superoxide at −1 and a peroxide at −2. Unlike other even forms, the molecule was relaxed with spin, as a triplet, and has to keep at least 1.4 of its spin of 2 on its own atoms. Two separate added O may lie lower, and so may the charge −4, as two oxide ions. The first starts lay within about 3.5 Å of the chosen O, and were followed wherever they relaxed to. No dispersion correction was added, which would lower a molecule's energy in the film. Its turning and rattling are treated as harmonic vibrations, which is crude in a wide void. A hop moves the defect by over 1.5 Å, or changes which anions are bonded to each other. It keeps its charge all the way, and in r²SCAN has a barrier back of at least 0.15 eV. Ways on which the charge leaves for a band weren't aimed at, and don't count. A hop may only cross the void that it's in, and leaving that can take several times as much, so the lowest doesn't show how mobile it is. It starts beside its cell's widest void, so the barriers to leaving that are probably higher than those between narrower places. Only the triplet's moves to other voids were aimed at, and at most sites only to those in which the molecule has at least 1.6 of its spin. That shuts out narrow voids, and any where it shares its spin with the film's O. A way counts if it keeps 1.4 at every minimum, though it may have less at a saddle. Splitting, or bonding to the film's O as a singlet, may be easier. A hop's barrier is r²SCAN's highest saddle over the start, with no zero-point energy or correction for images. Where it has several, those within 0.1 eV of that one were tested too, and some lower ones, as where its prefactor is large. Its rate adds the waiting time over any of them that lengthens the wait by a quarter or more in some method. An untested one may still be the slowest. A rate is along that one way, and counts no time in any minimum but the start. A hop's end may fall further. A single hop may be undone, so these aren't the activation energies of diffusion. Rates are from harmonic transition-state theory with quantum modes and no thermal expansion, times Skodje and Truhlar's tunnelling factor for a parabolic barrier. A prefactor is one saddle's rate divided by exp(−barrier/kT), so it includes the zero-point energy, which the barrier leaves out. Every method's rate has r²SCAN's prefactor, in which any other mode within 15 cm⁻¹ of zero counts as 15. A hop is a site's lowest of its sort in r²SCAN, even where the defect would sooner ionise. A site has no value where none of that sort was converged, and may have none where its search suggests a lower one, so those that have one needn't be typical. Nor has it one in a method in which the hop is shallow, with a filled level at its start or a counted saddle over the conduction edge or within 0.3 eV of it. Of a site's hops that end with the same sort of bonds among anions, only the lowest counts, and none does where a lower way was left unjoined. Two sites that lead to one form and hop count once. Each quantity is over the sites that have it in all the methods shown, if there are at least four, and a method that lacks over a fifth of its sites isn't shown. Any groups are by the metals about the defect's anion at the start.", "film's_making": "The film is modelled by 7 cubic, periodic and stoichiometric cells of 174 atoms, with no surface and no hydrogen of their own. A learned potential cooled each from a melt, at 30 K/ps from 1,900 to 700 K, at no pressure. Most compositions were cooled more slowly, but those like this one then tend to crystallise. 1 more of this film's cells was dropped for beginning to crystallise. r²SCAN relaxed the cells to zero pressure, though a cube keeps a shear stress of about 1 GPa, and aged them: it put a vacancy (neutral, and +2) or a proton at each O, or a hydride beside each metal atom, relaxed, undid that and relaxed again, and kept any form that was over 0.04 eV lower with no O–O or metal–metal bond. A wider search can still find lower ones. A sputtered or ALD film isn't made so, and its structure may differ.", "known_errors": {"hops": "At 14 sites of seven such defects in two compositions, r²SCAN's search was repeated with about twice the starts and paths. Two, of F and Cl in an O's place, found lower starts and hadn't ended. Of the others' 14 lowest barriers, eight stayed within 0.05 eV, and six fell, by 3 to 23%, so a lower hop is often missed. Converged again in cells four times as large, in r²SCAN at the lower cutoff, 13 barriers moved by 0.06 eV (root mean square; 4% of their mean), and one of them by about 20%. Another, which moves 26 atoms, didn't converge there. At the same structures, 94 r²SCAN barriers, none of them O₂'s, differed in VASP by 0.05 eV (root mean square; 4% of their mean), and the oxide ion's by 9%. Against the RPA at the same structures, 131 barriers of F, Cl, N₂ and the oxide ion differed by 8% in r²SCAN, 4% in HSE06, 5% in DD-PBE0 and 14% in HISS (root mean squares, over their mean of 1.3 eV). These defects' prefactors weren't tested, and nor was the harmonic approximation."}, "lab_check": {"hops": "We know of no measured barrier or rate that is surely this defect's, so these values are unchecked."}, "density_g/cm³": 6.63, "sites": "7 in 7 cells, each an O that was chosen beside its cell's widest void", "of_which_are_in_a_lower_form_of_their_cell,_to_which_the_defect_led,_and_needn't_be_typical": 1, "sites_at_which_a_hop_was_found,_by_charge": {"0": 3}}